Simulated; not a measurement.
{"series": "Adsorption of MeOH on monoclinic HfO₂(-111), beyond DFT", "what_changes": "how the surface is ended", "about": "These values are gathered from the members' own records, and the series may have further members that aren't given here. A pair of members is compared in the methods that have both. The methods disagree on it if two put it in opposite orders, each by more than any stated margin, and it's otherwise too close to tell if one is within that margin. Signs are counted likewise. A percentage is null where the mean size is within the margin. Agreement between methods doesn't show that they're right.", "quantities": [{"quantity": "adsorption energy, in eV", "methods_and_checks": ["Plane-wave PAW DFT, with one adsorbate in a periodic slab's cell. A learned potential proposed the poses, r²SCAN+rVV10 relaxed the best, and the other functionals took its lowest structure, which they relaxed again on metals and left as it was elsewhere, so another form may be lower in them. Each value is for the lowest structure found in which the adsorbate stays whole, counted from the clean slab and the free adsorbate, and is negative for binding. A member that reacted in every start, or in effect in its lowest structure, is missing. Reactions weren't searched for and no barrier was calculated, so a member with no remark on a lower product may be only metastable too. Members can also differ in their cell, as each one's coverage shows, and unlike surfaces in their slab's thickness and in how fully they're ended. The methods beyond DFT are single points on r²SCAN+rVV10's structures. The RPA takes the whole slab and PBEsol's orbitals, and rSE adds renormalised single excitations. A CCSD(T)-corrected value is RPA+rSE's on the slab, or failing that r²SCAN+rVV10's, plus CCSD(T)'s difference from it on a capped cluster."], "members": [{"member": "bare monoclinic HfO₂(-111)", "note": "0.8 per nm²; O bonded to the surface's Hf at 2.22 Å, hydrogen-bonded; in RPA+rSE its class is unchecked against measurements", "RPA+rSE": -1.51, "RPA": -1.34, "r²SCAN+rVV10": -1.54, "rev-vdW-DF2": -1.36, "RPBE-D3": -1.17, "HSE06-D3": -1.47, "ωB97M-V": -1.52}, {"member": "fluorinated monoclinic HfO₂(-111), with 18.3 F per nm²", "note": "0.8 per nm²; O bonded to the surface's Hf at 2.24 Å, hydrogen-bonded, with 1 Hf–F bond of the slab opened; counted from a metastable form of the clean slab; in r²SCAN+rVV10 its class is unchecked against measurements; in RPA+rSE its class is unchecked against measurements", "RPA+rSE": -1.32, "RPA": -1.26, "r²SCAN+rVV10": -1.34, "rev-vdW-DF2": -1.13, "RPBE-D3": -0.87, "HSE06-D3": -1.3, "ωB97M-V": -1.33}, {"member": "hydroxylated monoclinic HfO₂(-111), with 2.3 terminal OH and 2.3 bridging OH per nm²", "note": "0.8 per nm²; O bonded to the surface's Hf at 2.28 Å, hydrogen-bonded; in r²SCAN+rVV10 its class is unchecked against measurements; in RPA+rSE its class is unchecked against measurements", "RPA+rSE": -1.45, "RPA": -1.31, "r²SCAN+rVV10": -1.45, "rev-vdW-DF2": -1.28, "RPBE-D3": -1.15, "HSE06-D3": -1.39, "ωB97M-V": -1.46}], "agreement": {"margin": 0.05, "all methods": {"on_each_member's_sign": {"agree": 3, "disagree": 0}, "on_each_pair's_order": {"agree": 1, "disagree": 0, "too_close_to_tell": 2}}, "RPA against RPA+rSE": {"on_each_member's_sign": {"agree": 3, "disagree": 0}, "on_each_pair's_order": {"agree": 1, "disagree": 0, "too_close_to_tell": 2}, "mean_difference": 0.123, "mean_absolute_difference_as_percent_of_the_mean_size": 8.6, "mean_absolute_difference_in_changes_between_members_as_percent_of_their_mean_size": 57.9}, "r²SCAN+rVV10 against RPA+rSE": {"on_each_member's_sign": {"agree": 3, "disagree": 0}, "on_each_pair's_order": {"agree": 3, "disagree": 0}, "mean_difference": -0.0167, "mean_absolute_difference_as_percent_of_the_mean_size": 1.2, "mean_absolute_difference_in_changes_between_members_as_percent_of_their_mean_size": 15.8}, "rev-vdW-DF2 against RPA+rSE": {"on_each_member's_sign": {"agree": 3, "disagree": 0}, "on_each_pair's_order": {"agree": 3, "disagree": 0}, "mean_difference": 0.17, "mean_absolute_difference_as_percent_of_the_mean_size": 11.9, "mean_absolute_difference_in_changes_between_members_as_percent_of_their_mean_size": 21.1}, "RPBE-D3 against RPA+rSE": {"on_each_member's_sign": {"agree": 3, "disagree": 0}, "on_each_pair's_order": {"agree": 2, "disagree": 0, "too_close_to_tell": 1}, "mean_difference": 0.363, "mean_absolute_difference_as_percent_of_the_mean_size": 25.5, "mean_absolute_difference_in_changes_between_members_as_percent_of_their_mean_size": 78.9}, "HSE06-D3 against RPA+rSE": {"on_each_member's_sign": {"agree": 3, "disagree": 0}, "on_each_pair's_order": {"agree": 3, "disagree": 0}, "mean_difference": 0.04, "mean_absolute_difference_as_percent_of_the_mean_size": 2.8, "mean_absolute_difference_in_changes_between_members_as_percent_of_their_mean_size": 21.1}, "ωB97M-V against RPA+rSE": {"on_each_member's_sign": {"agree": 3, "disagree": 0}, "on_each_pair's_order": {"agree": 3, "disagree": 0}, "mean_difference": -0.01, "mean_absolute_difference_as_percent_of_the_mean_size": 0.7, "mean_absolute_difference_in_changes_between_members_as_percent_of_their_mean_size": 0.0}}}]}